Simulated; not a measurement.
{"material": "Pm-3m Pd₃Sn(100) on Pnnm In₄Se₃(010)", "family": "metals on semiconductors and insulators", "design": {"substrate": "In4Se3", "film": "Pd3Sn", "fit": 1}, "method": "One abrupt interface between two stoichiometric slabs in vacuum, at 0 K, with the film strained to the substrate. Indices are on the axes of each space group's standard setting. Each crystal was relaxed beforehand in r²SCAN+rVV10 in VASP. The learned potential PET-MAD ranked its faces and endings, and with D3 chose the arrangement, and but for magnetic metals and some other magnets set the film's thinning and inner displacements and each slab's far face, which DFT holds as they are. r²SCAN+rVV10 in our DFT code (PAW, 480 eV, dipole correction) relaxed up to 6 Å on each side of the interface, and the same atoms of each slab alone, for up to three pairs of endings. The values are those of the pair with the highest work of separation less the cost of its two cuts, which is the potential's less what the bare slabs gain in DFT. Band edges are those of the unstrained bulk crystals in HSE06, plus any spin–orbit shift from r²SCAN in VASP, lined up by the atoms' potentials in each slab's middle, and followed to the interface along any field there.", "check_against_measurements": {"summary": "The barriers were compared with published measurements on 249 pairs, whatever face was measured and with a pair's two barriers related by its measured gap, and were 0.45 eV off for electrons and 0.53 for holes (root mean square), with the largest misses on wide gaps. Their differences between two substrates under one metal beat predicting none, though for electrons only narrowly without the gaps of over 5 eV, but those between two metals on one substrate didn't: they were 0.44 eV off against 0.38, though 70% of those measured at 0.2 eV or more had the right sign. The works were compared with those of 62 pairs, mostly from liquid drops on ceramics or glass and then raised by 28% (the median by which the solid metals' calculated surface energies exceed their liquids' measured surface tensions), and were 0.76 J/m² too high on average, most of all on nitrides, SiC and diamond, and their differences were worse than predicting none (1.04 against 0.54 J/m²). The dipole is unchecked. Where two metals' barriers were calculated to differ by 0.65 eV or more, the measured difference was typically a third of that, so a ranking of metals is the calculation's, and may not hold in real contacts. The 25 electron barriers that were calculated at 0.6 eV or less, with 1.5 eV or more for holes, were 0.5 eV too low on average. About a fifth of the library was added after this comparison: most of its magnets, ordered alloys and semimetals, every crystal of over 24 atoms, and those with Pr, Nd or a noble gas. Eleven electron barriers with those metals, seven of them Cr's, were then 0.77 eV off, or 0.43 without Cr on BN, which was 2.2 eV too low. Three more were stopped unfinished.", "properties": {"electron barrier": {"bar": "missed, with an error in a change of substrate of 0.63 eV, against a bar of 0.40 and 1.31 for predicting no change", "least_change_taken_as_resolved": "0.65 eV"}, "hole barrier": {"bar": "missed, with an error in a change of substrate of 0.80 eV, against a bar of 0.40 and 1.71 for predicting no change", "least_change_taken_as_resolved": "0.8 eV"}}, "failed": {"a barrier's change between two metals on one substrate": "an error of 0.44 eV, against a bar of 0.40 and 0.38 for predicting no change", "work of separation": "an error in a change of 1.04 J/m², against a bar of 0.45 and 0.54 for predicting no change"}}, "known_limit": "Against measurements of liquid metals on crystals with a gap, this method's works of separation did worse than predicting no change. They are those of ideal, clean faces, and can be many times the measured ones, above all on diamond, SiC and nitrides.", "warnings": ["Only those faces of In₄Se₃ that have small cells were tried, so it may have one of lower energy.", "Nothing tests how far the two crystals would react in time, or whether this interface could be grown. Other faces, endings or oxygen contents can give very different values."], "caution": "Some of these results are doubtful; see the notes after them.", "substrate": {"formula": "In4Se3", "space_group": "Pnnm", "lattice_lengths_A": [12.372, 15.444, 4.085], "face": "(010)", "cells_in_the_ending": 1, "outer_planes_before_relaxing": "InSe, In at 1.7 Å, Se at 2.6 Å", "on_the_relaxed_bare_face": "each element's outermost atom lies at a depth of 0.0 Å for Se and 0.4 Å for In", "hse06_gap_eV": 0.62, "r2scan_rvv10_gap_without_spin_orbit_coupling_eV": 0.45, "spin_orbit_coupling_included": true, "bare_ionisation_energy_eV": 4.86, "bare_electron_affinity_eV": 4.23}, "film": {"formula": "Pd3Sn", "space_group": "Pm-3m", "lattice_lengths_A": [3.993, 3.993, 3.993], "face": "(100)", "cells_in_the_ending": 1, "outer_planes_before_relaxing": "Pd₂, PdSn at 2.0 Å", "on_the_relaxed_bare_face": "each element's outermost atom lies at a depth of 0.0 Å for Pd and 1.7 Å for Sn", "note": "The lattice lengths are the unstrained crystal's, and the bare levels the strained film's.", "bare_work_function_eV": 5.03}, "fit": "3 cells of Pd₃Sn(100) on 1 of In₄Se₃(010), with [010] along [001], in 50.5 Å² and 78 atoms; the film is strained by +3.3% and +2.3% in the plane and −3.2% along its normal", "values": {"electron_barrier_eV": 0.05, "hole_barrier_eV": 0.57, "work_of_separation_J_per_m2": 1.33, "shortest_distance_across_A": 2.54, "interface_dipole_eV": 0.75}, "standard_errors": {"electron_barrier_eV": 0.2, "hole_barrier_eV": 0.2, "interface_dipole_eV": 0.2}, "definitions": {"electron_barrier_eV": "The substrate's conduction edge less the Fermi level.", "hole_barrier_eV": "The Fermi level less the substrate's valence edge.", "work_of_separation_J_per_m2": "The energy to part the interface into two relaxed slabs, with the film still strained.", "shortest_distance_across_A": "The shortest distance between an atom of the substrate and one of the film.", "interface_dipole_eV": "How far joining raises the film's levels against the substrate's, from where a common vacuum level puts them.", "standard_errors": "Rough allowances for tied endings, a field in a slab, charge in r²SCAN's bands or a semimetal's gap on the k-mesh. They aren't statistical, and leave out the method's own error."}, "search": ["the learned potential PET-MAD, with D3's dispersion, relaxed 32 placings of 2 pairs of endings, and has a work of separation of 1.35 J/m² for this one", "In₄Se₃ ends, before relaxing and in one cell of its face, in InSe, In at 1.7 Å, Se at 2.6 Å", "Pd₃Sn ends, before relaxing and in one cell of its face, in Pd₂, PdSn at 2.0 Å"], "other_endings": ["in the same DFT with Pd₃Sn ending in PdSn, Pd₂ at 2.0 Å, which ranks 0.62 J/m² behind: electron barrier −0.09 eV, hole barrier 0.71 eV, dipole +0.00 eV and work of separation 0.70 J/m², with a bare work function of 4.14 eV for Pd₃Sn and Pd–Se nearest across (its joined cell's furthest atom, of In, moved 0.27 Å; less sure, for charge in r²SCAN's own bands and a negative barrier)"], "bonding": "shortest distance across 2.54 Å (Pd–Se, the film's atom first); contacts within 1.17 times their covalent radii and 0.7 Å of both atoms' shortest: Pd–Se 7.9 per nm² at 2.54–2.61 Å, Pd–In 7.9 per nm² at 2.67–2.73 Å", "structure": {"cell_A": [[4.085, 0.0, 0.0], [0.0, 12.372, 0.0], [0.0, 0.0, 50.4]], "symbols": "In Se In Se In In Se Se In In Se In Se In In Se In Se In In Se Se In In Se In Se In In Se In Se In In Se Se In In Se In Se In Pd Sn Pd Pd Pd Sn Pd Pd Pd Sn Pd Pd Pd Sn Pd Pd Pd Sn Pd Pd Pd Sn Pd Pd Pd Sn Pd Pd Pd Sn Pd Pd Pd Sn Pd Pd", "substrate_atoms": 42, "positions_from_the_learned_potential_A": [[4.08, 11.02, 7.41], [4.08, 8.15, 7.04], [2.04, 7.89, 8.67], [2.04, 10.44, 9.71], [2.05, 6.51, 11.08], [4.08, 10.43, 11.54], [2.05, 1.74, 11.56], [0.01, 7.88, 12.33], [2.04, 4.15, 12.61], [0.01, 0.52, 12.86], [0.0, 4.32, 14.37], [2.04, 7.49, 14.72], [2.04, 10.44, 14.73], [0.0, 1.78, 15.33], [0.0, 10.59, 16.4], [2.04, 1.93, 17.0], [2.04, 4.88, 17.01], [0.0, 8.05, 17.36], [0.0, 12.06, 18.76], [2.04, 8.18, 19.12], [0.0, 4.46, 19.39], [2.04, 10.65, 20.06], [0.0, 1.99, 20.33], [2.04, 5.87, 20.7], [2.04, 1.87, 22.09], [0.0, 11.07, 22.45], [0.0, 8.11, 22.45], [2.04, 4.41, 23.05], [2.04, 7.97, 24.12], [0.0, 4.26, 24.72], [0.0, 1.3, 24.73], [2.04, 10.51, 25.09], [2.03, 6.72, 26.61], [4.08, 10.32, 26.82], [2.05, 1.78, 27.11], [4.08, 7.95, 27.91], [2.04, 4.31, 28.07], [0.02, 0.35, 28.26], [4.08, 4.35, 29.95], [0.02, 1.76, 30.63], [2.06, 1.32, 32.29], [2.07, 5.52, 32.13], [2.07, 1.37, 43.36], [0.02, 3.43, 43.34], [0.02, 1.37, 41.49], [2.07, 3.43, 41.48], [2.07, 1.37, 39.57], [0.03, 3.43, 39.53], [0.02, 1.36, 37.65], [2.07, 3.44, 37.66], [2.06, 1.37, 35.8], [0.02, 3.45, 35.71], [0.02, 1.37, 33.95], [2.06, 3.41, 33.81], [2.07, 9.62, 43.36], [0.02, 11.68, 43.34], [0.02, 9.62, 41.49], [2.07, 11.68, 41.48], [2.07, 9.62, 39.57], [0.03, 11.68, 39.53], [0.03, 9.6, 37.65], [2.07, 11.67, 37.66], [2.07, 9.64, 35.74], [0.02, 11.64, 35.69], [0.02, 9.61, 33.87], [2.07, 11.65, 33.87], [2.07, 5.49, 43.36], [0.02, 7.55, 43.34], [0.02, 5.49, 41.49], [2.07, 7.56, 41.48], [2.07, 5.49, 39.57], [0.03, 7.55, 39.53], [0.02, 5.51, 37.63], [2.07, 7.55, 37.6], [2.06, 5.45, 35.73], [0.02, 7.59, 35.66], [0.02, 5.51, 33.85], [2.07, 7.6, 33.85]], "relaxed_positions_A": [[4.08, 11.02, 7.41], [4.08, 8.15, 7.04], [2.04, 7.89, 8.67], [2.04, 10.44, 9.71], [2.05, 6.51, 11.08], [4.08, 10.43, 11.54], [2.05, 1.74, 11.56], [0.01, 7.88, 12.33], [2.04, 4.15, 12.61], [0.01, 0.52, 12.86], [0.0, 4.32, 14.37], [2.04, 7.49, 14.72], [2.04, 10.44, 14.73], [0.0, 1.78, 15.33], [0.0, 10.59, 16.4], [2.04, 1.93, 17.0], [2.04, 4.88, 17.01], [0.0, 8.05, 17.36], [0.0, 12.06, 18.76], [2.04, 8.18, 19.12], [0.0, 4.46, 19.39], [2.04, 10.65, 20.06], [0.0, 1.99, 20.33], [2.04, 5.87, 20.7], [2.04, 1.87, 22.09], [0.0, 11.07, 22.45], [0.0, 8.11, 22.45], [2.04, 4.41, 23.05], [2.04, 7.97, 24.12], [0.0, 4.26, 24.72], [0.0, 1.3, 24.73], [2.04, 10.51, 25.09], [2.04, 6.72, 26.62], [4.09, 10.31, 26.82], [2.05, 1.81, 27.11], [4.08, 7.96, 27.94], [2.04, 4.33, 28.08], [0.0, 0.35, 28.24], [4.08, 4.33, 29.94], [0.01, 1.74, 30.64], [2.06, 1.32, 32.31], [2.07, 5.59, 32.14], [2.07, 1.37, 43.35], [0.02, 3.43, 43.33], [0.02, 1.37, 41.47], [2.07, 3.43, 41.47], [2.07, 1.37, 39.55], [0.02, 3.43, 39.51], [0.02, 1.37, 37.64], [2.07, 3.44, 37.65], [2.06, 1.38, 35.8], [0.02, 3.46, 35.7], [0.02, 1.38, 33.92], [2.06, 3.41, 33.79], [2.07, 9.62, 43.35], [0.02, 11.68, 43.33], [0.02, 9.62, 41.47], [2.07, 11.68, 41.47], [2.07, 9.62, 39.55], [0.02, 11.68, 39.51], [0.02, 9.6, 37.66], [2.07, 11.67, 37.65], [2.07, 9.67, 35.73], [0.02, 11.63, 35.66], [0.02, 9.63, 33.84], [2.06, 11.65, 33.82], [2.07, 5.49, 43.35], [0.02, 7.55, 43.33], [0.02, 5.49, 41.47], [2.07, 7.56, 41.47], [2.07, 5.49, 39.55], [0.02, 7.55, 39.51], [0.02, 5.51, 37.62], [2.07, 7.55, 37.58], [2.07, 5.45, 35.71], [0.02, 7.63, 35.64], [0.02, 5.53, 33.87], [2.07, 7.66, 33.83]], "largest_force_eV_per_A": 0.009}, "notes_on_the_results": {"warnings": ["The Fermi level has reached r²SCAN's own conduction band, whose carriers hold it back, so the barriers are less sure. The edges are read just behind the relaxed atoms."]}, "run_times": ["structure search with the learned potential PET-MAD and D3 (78 atoms): 97 s on 16 vCPUs (AMD EPYC).", "r²SCAN+rVV10 potentials and edges of a bulk crystal in our DFT code (28 atoms): 11 s on 16 vCPUs (AMD EPYC).", "HSE06 band edges of a bulk crystal in our DFT code (28 atoms): 13 s on 60 vCPUs (AMD EPYC).", "r²SCAN+rVV10 relaxation of a slab in our DFT code, 5 runs (36 to 78 atoms): 50 to 294 s each on 16 vCPUs (AMD EPYC, Intel Xeon).", "r²SCAN+rVV10 single point of a slab in our DFT code, 5 runs (36 to 78 atoms): 43 to 406 s each on 16 vCPUs (AMD EPYC, Intel Xeon)."]}